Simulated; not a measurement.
{"formula": "Ag(PF6)2", "space_group": "P-1", "property": "band gap", "method": {"name": "HSE06, without phonons or spin–orbit coupling", "program": "dft", "known_error": "We have no test on such magnets, and in our tests on 44 magnetic insulators of 3d metals HSE06 missed the measured gap by 0.7 eV on average."}, "notes": ["The least direct gap is taken within one spin.", "HSE06's band edges were sought on its k-mesh, at points where the ground state's bands lie at or near their edges, and where its own levels pointed to a narrower gap. So a place that symmetry doesn't fix is usually taken from those bands, and is only rough.", "Coordinates of k are in the reciprocal axes of the conventional cell.", "The remaining notes are on the crystal's structure and ground state.", "r²SCAN+rVV10 can choose the wrong magnetic order, or give one to a crystal that really has none."], "caution": "The crystal's structure or ground state is in some doubt; see the notes after the results.", "structure": {"cell": {"a": 4.921, "b": 4.998, "c": 8.105, "alpha": 75.05, "beta": 88.1, "gamma": 67.13}, "sites": [["Ag", "1a", 0, 0, 0], ["P", "2i", 0.2488, 0.5224, 0.735], ["F", "2i", 0.0923, 0.285, 0.2617], ["F", "2i", 0.1933, 0.3042, 0.6453], ["F", "2i", 0.2272, 0.2902, 0.9327], ["F", "2i", 0.2858, 0.7424, 0.5701], ["F", "2i", 0.314, 0.7239, 0.8593], ["F", "2i", 0.4019, 0.6772, 0.2344]], "relaxed_in": "r²SCAN+rVV10", "starting_structure": "a guess, made by putting other elements into another crystal's structure, and relaxing or resizing it with learned potentials"}, "values": {"band_gap_eV": 2.92, "gap_type": "indirect", "valence_top_at": "zone-boundary point k = (0.5, 0, −0.5)", "conduction_bottom_at": "zone-boundary point k = (0.5, 0.5, 0)", "least_direct_gap_eV": 3.0, "least_direct_gap_at": "near k = (0.57, 0.36, 0.11)", "sizes_of_the_largest_moments_within_atomic_spheres_μB": {"Ag": 0.66}}, "ground_state": {"method": "r²SCAN+rVV10", "program": "dft", "energy_above_hull_meV_per_atom": 18, "band_gap_eV": 1.14, "magnetic_order": "ferromagnetic", "kind_of_order_is_decided_in_this_method": false}, "notes_on_the_results": {"notes": ["Both edges belong to the minority spin.", "The remaining notes are on the crystal's structure and ground state.", "The magnetic order is undecided, since the lowest states are too close to rank with confidence."]}, "run_times": {"this_property": ["HSE06 single point with band energies (15 atoms, 60 k-points, bands at 7 k-points, spin-polarised): 47 s on 16 vCPUs (AMD EPYC)."]}}